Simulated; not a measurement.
{"material": "amorphous Si₅₀Ta₃₉Sc₁₁ oxide", "family": "silicate, aluminate and oxynitride glasses", "design": {"Al": 0, "Mg": 0, "Sr": 0, "La": 0, "Y": 0, "Sc": 11, "Ta": 39, "Ti": 0, "nitrogen": 0}, "nominal_atomic_percent": {"Si": 15.92, "Ta": 12.42, "Sc": 3.5, "O": 68.15}, "method": "One small cell of this glass, which a learned potential quenched from the melt. r²SCAN in the DFT code relaxed the atoms without spin, in a cell whose volume the potential had set, and HSE06 was run on the result. A gap lies between a cell's highest filled and lowest empty levels at Γ, so tail and defect states count. The formation energy is from the elements' crystals and O₂ and N₂ molecules, with no correction. The quench is many orders of magnitude faster than any real melt's, and the glass has no hydrogen or pores, so a deposited film may be denser or lighter. This composition may crystallise or unmix when it is really melted.", "check_against_measurements": "None of these values has been checked against measurements.", "atoms_in_the_cell": {"O": 54, "Sc": 2, "Si": 13, "Ta": 10}, "shows_crystalline_order": false, "formation_energy_ev_per_atom": -2.988, "r2scan_gap_ev": 3.941, "hse06_gap_ev": 5.054, "relaxation": {"converged": true, "steps": 11, "energy_change_ev": -0.213, "largest_force_left_ev_per_angstrom": 0.051}, "structure_from_the_learned_potential": {"cubic_cell_side_angstrom": 10.62, "positions_angstrom": {"O": [[6.48, 2.148, 6.727], [2.684, 8.387, 9.118], [10.565, 9.247, 9.288], [10.158, 9.407, 1.817], [4.25, 0.856, 6.162], [3.167, 6.284, 7.529], [0.079, 1.069, 3.038], [1.728, 3.923, 6.566], [3.789, 6.135, 10.034], [7.964, 9.287, 8.268], [0.211, 4.833, 3.241], [5.191, 9.976, 10.469], [0.46, 0.703, 0.424], [2.493, 1.072, 9.589], [9.323, 4.955, 1.033], [4.774, 6.152, 5.256], [1.625, 6.279, 5.453], [6.135, 9.53, 2.13], [6.92, 4.585, 7.606], [8.624, 1.064, 1.406], [0.16, 2.695, 8.674], [6.346, 7.854, 4.184], [8.925, 3.123, 2.939], [6.496, 10.207, 5.783], [6.038, 5.4, 3.004], [2.965, 4.653, 4.104], [4.306, 1.377, 1.179], [2.774, 9.512, 1.255], [2.389, 7.695, 3.571], [7.154, 1.061, 3.558], [4.482, 3.872, 6.743], [9.339, 4.474, 6.583], [9.478, 6.773, 9.646], [8.321, 6.824, 7.296], [6.641, 3.004, 1.795], [7.368, 5.579, 5.189], [5.363, 2.891, 9.014], [7.169, 7.97, 10.441], [10.56, 7.544, 3.808], [2.242, 1.008, 4.518], [0.418, 3.119, 1.184], [2.479, 3.8, 10.221], [8.616, 7.332, 2.078], [10.593, 1.818, 5.608], [2.255, 5.676, 1.504], [0.333, 9.9, 4.926], [2.819, 9.291, 5.705], [4.464, 4.301, 1.19], [4.421, 10.33, 3.782], [5.141, 7.772, 8.439], [0.155, 8.022, 6.815], [5.669, 0.156, 8.234], [6.752, 5.342, 0.508], [8.563, 9.299, 3.845]], "Sc": [[4.556, 1.303, 9.767], [1.69, 9.728, 10.12]], "Si": [[5.78, 0.69, 6.694], [10.021, 4.002, 2.119], [9.516, 8.375, 2.92], [5.81, 3.404, 7.567], [10.094, 0.407, 1.689], [7.784, 2.052, 2.455], [5.98, 4.484, 1.666], [6.128, 6.268, 4.379], [3.425, 0.032, 5.048], [7.964, 5.406, 6.674], [3.636, 7.163, 8.789], [0.637, 0.789, 4.509], [3.258, 5.004, 0.411]], "Ta": [[8.275, 6.459, 0.462], [1.207, 2.388, 10.23], [3.321, 5.16, 6.005], [4.388, 10.26, 1.736], [1.265, 8.214, 5.218], [1.802, 5.906, 3.353], [6.753, 9.74, 3.932], [6.288, 9.043, 9.174], [9.519, 8.115, 8.238], [0.095, 3.237, 6.831]]}}, "structure_relaxed_by_dft": {"cubic_cell_side_angstrom": 10.62, "positions_angstrom": {"O": [[6.448, 2.152, 6.732], [2.741, 8.413, 9.138], [10.599, 9.15, 9.328], [10.196, 9.462, 1.862], [4.236, 0.822, 6.201], [3.165, 6.307, 7.519], [0.16, 1.163, 2.97], [1.723, 3.898, 6.513], [3.795, 6.12, 10.025], [7.959, 9.238, 8.288], [0.269, 4.739, 3.272], [5.128, 9.954, 10.473], [0.444, 0.717, 0.372], [2.505, 1.077, 9.607], [9.258, 5.042, 1.202], [4.826, 6.136, 5.317], [1.63, 6.278, 5.43], [6.139, 9.522, 2.142], [6.909, 4.585, 7.591], [8.627, 1.078, 1.428], [0.19, 2.65, 8.623], [6.364, 7.835, 4.204], [8.919, 3.103, 2.995], [6.497, 10.217, 5.79], [6.025, 5.406, 3.009], [3.036, 4.733, 4.064], [4.324, 1.369, 1.187], [2.777, 9.539, 1.256], [2.361, 7.722, 3.562], [7.117, 1.052, 3.548], [4.457, 3.88, 6.747], [9.328, 4.35, 6.556], [9.4, 6.787, 9.682], [8.457, 6.732, 7.261], [6.662, 3.021, 1.799], [7.401, 5.536, 5.161], [5.338, 2.904, 9.02], [7.061, 7.972, 10.492], [10.535, 7.509, 3.794], [2.282, 1.031, 4.512], [0.287, 3.161, 1.072], [2.461, 3.801, 10.24], [8.579, 7.452, 2.068], [10.606, 1.758, 5.585], [2.249, 5.689, 1.5], [0.364, 9.894, 4.747], [2.769, 9.304, 5.691], [4.454, 4.298, 1.213], [4.429, 10.306, 3.794], [5.167, 7.745, 8.426], [0.157, 8.117, 6.801], [5.676, 0.161, 8.258], [6.725, 5.344, 0.49], [8.56, 9.343, 3.867]], "Sc": [[4.568, 1.294, 9.777], [1.71, 9.707, 10.145]], "Si": [[5.774, 0.682, 6.714], [9.999, 3.991, 2.167], [9.522, 8.431, 2.943], [5.789, 3.408, 7.566], [10.109, 0.453, 1.671], [7.779, 2.051, 2.484], [5.985, 4.493, 1.665], [6.159, 6.249, 4.393], [3.437, 0.026, 5.054], [7.992, 5.348, 6.648], [3.651, 7.164, 8.789], [0.684, 0.801, 4.44], [3.252, 5.007, 0.425]], "Ta": [[8.237, 6.488, 0.509], [1.204, 2.388, 10.205], [3.33, 5.195, 5.982], [4.39, 10.259, 1.747], [1.251, 8.227, 5.2], [1.795, 5.926, 3.352], [6.728, 9.721, 3.93], [6.258, 9.021, 9.207], [9.509, 8.114, 8.244], [0.12, 3.178, 6.787]]}}, "run_times": ["a learned potential's quench at 7 K/ps in LAMMPS, 4 melts to a run, 4 runs (402 atoms): 3,813 to 3,920 s each on 4 vCPUs (AMD EPYC).", "a learned potential's quench of 6 small cells in LAMMPS (79 atoms): 157 s on 4 vCPUs (AMD EPYC).", "r²SCAN relaxation, 6 runs (78 to 81 atoms): 33 to 177 s each on 16 vCPUs (AMD EPYC, Intel Xeon).", "r²SCAN single point, 6 runs (78 to 81 atoms): 5 to 18 s each on 16 vCPUs (AMD EPYC, Intel Xeon).", "HSE06 single point, 6 runs (78 to 81 atoms): 12 to 33 s each on 16 vCPUs (AMD EPYC, Intel Xeon)."]}